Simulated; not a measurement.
{"series": "Local modes of C_O–N_O in monoclinic HfO₂, by charge", "what_changes": "the charge", "about": "These values are gathered from the members' own records, and the series may have further members that aren't given here. A pair of members is compared in the methods that have both. The methods disagree on it if two put it in opposite orders, each by more than any stated margin, and it's otherwise too close to tell if one is within that margin. Signs are counted likewise. A percentage is null where the mean size is within the margin. Agreement between methods doesn't show that they're right.", "quantities": [{"quantity": "the harmonic wavenumber of the highest local vibrational mode of the defect's light atoms and their neighbours, in cm⁻¹", "methods_and_checks": ["Plane-wave PAW DFT in VASP, by finite displacements, in cells of 64 to 224 sites. Each method relaxes the defect itself, on one fixed lattice. A mode counts as local only outside the host's phonon bands, so a defect with none may still vibrate faster than one whose mode lies in a gap between them. Another method's value is for the mode that is highest in r²SCAN, though it may not be that method's own highest. It's r²SCAN's value times their ratio, which may be from a smaller cell or fewer k-points. A small v is a vacancy. For modes of heavier atoms, r²SCAN passed a check against 45 measured lines in semiconductors, with none in an oxide. It found no mode for one. Its harmonic values of the rest were 2.0% off on average and 9% at worst, and its changes between defects in one host were 8% off, with the right sign in 269 of the 270 that were over 3%. HSE06 was about 2% off, and PBEsol and RPBE 3 to 4% too low."], "members": [{"member": "+1", "note": "In r²SCAN it lies 79% above the host's phonon bands. The light atom with the largest share is C (57%), which is nearest to N at 1.29 Å and Hf at 2.31 Å.", "r²SCAN": 1465.0, "HSE06": 1513.0, "PBEsol": 1460.0, "RPBE": 1442.0}, {"member": "+2", "note": "In r²SCAN it lies 109% above the host's phonon bands. The light atom with the largest share is C (55%), which is nearest to N at 1.24 Å and Hf at 2.27 Å.", "r²SCAN": 1716.0, "HSE06": 1771.0, "PBEsol": 1685.0, "RPBE": 1680.0}, {"member": "+3", "note": "In r²SCAN it lies 152% above the host's phonon bands. The light atom with the largest share is C (55%), which is nearest to N at 1.18 Å and Hf at 2.42 Å.", "r²SCAN": 2067.0, "HSE06": 2142.0, "PBEsol": 1996.0, "RPBE": 2002.0}], "agreement": {"margin": 10.0, "all methods": {"on_each_member's_sign": {"agree": 3, "disagree": 0}, "on_each_pair's_order": {"agree": 3, "disagree": 0}}, "HSE06 against r²SCAN": {"on_each_member's_sign": {"agree": 3, "disagree": 0}, "on_each_pair's_order": {"agree": 3, "disagree": 0}, "mean_difference": 59.3, "mean_absolute_difference_as_percent_of_the_mean_size": 3.4, "mean_absolute_difference_in_changes_between_members_as_percent_of_their_mean_size": 4.5}, "PBEsol against r²SCAN": {"on_each_member's_sign": {"agree": 3, "disagree": 0}, "on_each_pair's_order": {"agree": 3, "disagree": 0}, "mean_difference": -35.7, "mean_absolute_difference_as_percent_of_the_mean_size": 2.0, "mean_absolute_difference_in_changes_between_members_as_percent_of_their_mean_size": 11.0}, "RPBE against r²SCAN": {"on_each_member's_sign": {"agree": 3, "disagree": 0}, "on_each_pair's_order": {"agree": 3, "disagree": 0}, "mean_difference": -41.3, "mean_absolute_difference_as_percent_of_the_mean_size": 2.4, "mean_absolute_difference_in_changes_between_members_as_percent_of_their_mean_size": 7.0}}}]}